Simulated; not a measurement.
{"material": "Fd-3m Gd₂Sn₂O₇(110) on R-3m SrZrN₂(10-14)", "family": "junctions of semiconductors and insulators", "design": {"substrate": "SrZrN2", "film": "Gd2Sn2O7", "fit": 1}, "method": "One abrupt interface between two stoichiometric slabs in vacuum, at 0 K, with the film strained to the substrate. Indices are on the axes of each space group's standard setting. Each crystal was relaxed beforehand in r²SCAN+rVV10 in VASP. The learned potential PET-MAD ranked its faces and endings, and with D3 chose the arrangement, and but for magnetic metals and some other magnets set the film's thinning and inner displacements and each slab's far face, which DFT holds as they are. r²SCAN+rVV10 in our DFT code (PAW, 480 eV, dipole correction) relaxed up to 6 Å on each side of the interface, and the same atoms of each slab alone, for up to three pairs of endings. The values are those of the pair with the highest work of separation less the cost of its two cuts, which is the potential's less what the bare slabs gain in DFT. Band edges are those of the unstrained bulk crystals in HSE06, plus any spin–orbit shift from r²SCAN in VASP, lined up by the atoms' potentials in each slab's middle, and followed to the interface along any field there.", "check_against_measurements": {"summary": "The valence offsets were compared with published measurements on 103 pairs, whatever face was measured, and the conduction offsets on 40, many of them derived from measured gaps. They were 0.91 and 0.93 eV off (root mean square). Half of the valence offsets were within 0.38 eV, but 19 missed by over 1 eV, and the worst by 3.9 eV. Sorted afterwards, those with a face that is said to be made neutral by a partly filled plane, or with a warning of a field, did no better than predicting no change, and those with a gap of over 6 eV were about 1.2 eV off. The work and the dipole are unchecked. About a fifth of the library was added after this comparison: most of its magnets, ordered alloys and semimetals, every crystal of over 24 atoms, and those with Pr, Nd or a noble gas.", "properties": {"valence offset": {"bar": "missed, with a mean error in a change of 0.92 eV, against a bar of 0.35 and 1.76 for predicting no change", "least_change_taken_as_resolved": "0.95 eV"}, "conduction offset": {"bar": "missed, with a mean error in a change of 0.70 eV, against a bar of 0.35 and 1.42 for predicting no change", "least_change_taken_as_resolved": "0.95 eV"}}}, "known_limit": "Where our DFT code holds a lanthanide's 4f shell in the core, it uses pslibrary's PAW files with an added f projector. That projector was set by agreement with VASP, so a repeat in VASP isn't wholly independent. Our DFT code often warns that a k-mesh, which is shifted off Γ, lacks the crystal's symmetry. For 107 bulk crystals with that warning, the HSE06 gaps were within 0.1 eV of VASP's. Its effect on the slabs is untested.", "warnings": ["The 4f electrons of Gd are held in the core, as for a trivalent atom, by pslibrary's PAW files with an added f projector that was set by agreement with VASP.", "Nothing tests how far the two crystals would react in time, or whether this interface could be grown. Other faces, endings or oxygen contents can give very different values."], "caution": "Some of these results are doubtful; see the notes after them.", "substrate": {"formula": "SrZrN2", "space_group": "R-3m", "lattice_lengths_A": [3.37, 3.37, 17.731], "face": "(10-14)", "cells_in_the_ending": 1, "outer_planes_before_relaxing": "SrZrN, N at 0.3 Å, SrZrN at 2.5 Å, N at 2.8 Å", "on_the_relaxed_bare_face": "each element's outermost atom lies at a depth of 0.0 Å for Sr, 0.2 Å for N and 0.4 Å for Zr", "hse06_gap_eV": 1.15, "r2scan_rvv10_gap_without_spin_orbit_coupling_eV": 0.6, "spin_orbit_coupling_included": true, "bare_ionisation_energy_eV": 3.5, "bare_electron_affinity_eV": 2.36}, "film": {"formula": "Gd2Sn2O7", "space_group": "Fd-3m", "lattice_lengths_A": [10.43, 10.43, 10.43], "face": "(110)", "cells_in_the_ending": 1, "outer_planes_before_relaxing": "GdSnO₂, O₂ at 0.6 Å, Gd₂Sn₂O₆ at 2.1 Å (the cut goes through a plane of Gd₂Sn₂O₄, and leaves it partly filled, with GdSnO₂)", "on_the_relaxed_bare_face": "each element's outermost atom lies at a depth of 0.0 Å for O, 0.3 Å for Gd and 0.3 Å for Sn", "note": "The lattice lengths are the unstrained crystal's, and the bare levels the strained film's.", "hse06_gap_eV": 4.56, "r2scan_rvv10_gap_without_spin_orbit_coupling_eV": 3.6, "spin_orbit_coupling_included": true, "bare_ionisation_energy_eV": 7.06, "bare_electron_affinity_eV": 2.51}, "fit": "1 cell of Gd₂Sn₂O₇(110) on 3 of SrZrN₂(10-14), with [1-10] along [20-2-1], in 71.5 Å² and 230 atoms; the film is strained by −3.1% and −4.0% in the plane and +2.9% along its normal", "values": {"valence_offset_eV": -3.39, "conduction_offset_eV": 0.02, "work_of_separation_J_per_m2": 1.46, "shortest_distance_across_A": 2.05, "interface_dipole_eV": 0.17, "alignment": "between types I and II, as the two conduction edges are nearly level"}, "standard_errors": {}, "definitions": {"valence_offset_eV": "The film's valence edge less the substrate's.", "conduction_offset_eV": "The film's conduction edge less the substrate's.", "work_of_separation_J_per_m2": "The energy to part the interface into two relaxed slabs, with the film still strained.", "shortest_distance_across_A": "The shortest distance between an atom of the substrate and one of the film.", "interface_dipole_eV": "How far joining raises the film's levels against the substrate's, from where a common vacuum level puts them."}, "search": ["the learned potential PET-MAD, with D3's dispersion, relaxed 32 placings, and has a work of separation of 1.74 J/m² for this one", "SrZrN₂ ends, before relaxing and in one cell of its face, in SrZrN, N at 0.3 Å, SrZrN at 2.5 Å, N at 2.8 Å", "Gd₂Sn₂O₇ ends, before relaxing and in one cell of its face, in GdSnO₂, O₂ at 0.6 Å, Gd₂Sn₂O₆ at 2.1 Å (the cut goes through a plane of Gd₂Sn₂O₄, and leaves it partly filled, with GdSnO₂)", "the potential has no spin, and was given Y in place of Gd"], "other_endings": [], "bonding": "shortest distance across 2.05 Å (Sn–N, the film's atom first); contacts within 1.17 times their covalent radii and 0.7 Å of both atoms' shortest: Sn–N 1.4 per nm² at 2.05 Å, O–Zr 2.8 per nm² at 2.23–2.72 Å, O–Sr 5.6 per nm² at 2.33–2.79 Å, Gd–N 1.4 per nm² at 2.33 Å", "structure": {"cell_A": [[0.0, 7.076, 0.0], [-10.109, 0.0, 0.0], [0.0, 0.0, 57.6]], "symbols": "N Sr Zr N N Sr Zr N N Sr Zr N N Sr Zr N N Sr Zr N N Sr Zr N N Sr Zr N N Sr Zr N N Sr Zr N N Sr Zr N N Sr Zr N N Sr Zr N N Sr Zr N N Sr Zr N N Sr Zr N N Sr Zr N N Sr Zr N N Sr Zr N N Sr Zr N N Sr Zr N N Sr Zr N N Sr Zr N N Sr Zr N N Sr Zr N N Sr Zr N N Sr Zr N N Sr Zr N N Sr Zr N N Sr Zr N N Sr Zr N O O Gd Sn O O Gd Gd Sn Sn O O O O O O O O O O Gd Gd Sn Sn O O O O Gd Gd Sn Sn O O O O O O O O O O Gd Gd Sn Sn O O O O Gd Gd Sn Sn O O O O O O O O O O Gd Gd Sn Sn O O O O Gd Gd Sn Sn O O O O O O O O O O Gd Gd Sn Sn O O O O Gd Gd Sn Sn O O O O O O O O Gd Sn O O", "substrate_atoms": 120, "positions_from_the_learned_potential_A": [[-3.38, 1.75, 7.31], [-5.05, 6.74, 7.09], [-5.05, 3.19, 7.52], [-3.38, 4.77, 7.53], [-5.06, 3.31, 9.6], [-3.37, 1.27, 9.76], [-3.37, 4.92, 9.72], [-5.06, 6.38, 9.89], [-3.37, 4.93, 12.02], [-5.05, 2.92, 12.18], [-5.05, 6.46, 12.18], [-3.37, 0.91, 12.34], [-5.05, 6.54, 14.46], [-3.37, 4.52, 14.62], [-3.37, 0.99, 14.62], [-5.05, 2.51, 14.78], [-3.37, 1.07, 16.89], [-5.05, 6.13, 17.05], [-5.05, 2.59, 17.05], [-3.37, 4.11, 17.22], [-5.05, 2.67, 19.33], [-3.37, 0.66, 19.49], [-3.37, 4.2, 19.49], [-5.05, 5.72, 19.65], [-3.37, 4.28, 21.77], [-5.05, 2.26, 21.93], [-5.05, 5.8, 21.93], [-3.37, 0.25, 22.09], [-5.05, 5.88, 24.21], [-3.37, 3.87, 24.37], [-3.37, 0.33, 24.37], [-5.05, 1.85, 24.53], [-3.37, 0.43, 26.52], [-4.99, 5.54, 26.89], [-5.07, 1.85, 26.78], [-3.37, 3.45, 26.9], [-5.09, 2.06, 28.92], [-6.42, 0.01, 29.45], [-6.59, 3.54, 29.15], [-4.98, 4.9, 29.37], [-0.01, 1.75, 7.31], [-1.68, 6.74, 7.09], [-1.68, 3.19, 7.52], [-0.01, 4.77, 7.53], [-1.69, 3.31, 9.6], [-10.11, 1.27, 9.76], [-0.0, 4.92, 9.72], [-1.69, 6.38, 9.89], [-0.0, 4.93, 12.02], [-1.68, 2.92, 12.18], [-1.68, 6.46, 12.18], [-0.0, 0.91, 12.34], [-1.68, 6.54, 14.46], [-0.0, 4.52, 14.62], [-0.0, 0.99, 14.62], [-1.68, 2.51, 14.78], [-0.0, 1.07, 16.89], [-1.68, 6.13, 17.05], [-1.68, 2.59, 17.05], [-0.0, 4.11, 17.22], [-1.68, 2.67, 19.33], [-0.0, 0.66, 19.49], [-0.0, 4.2, 19.49], [-1.68, 5.72, 19.65], [-0.0, 4.28, 21.77], [-1.68, 2.26, 21.93], [-1.68, 5.8, 21.93], [-0.0, 0.25, 22.09], [-1.68, 5.88, 24.21], [-0.0, 3.87, 24.37], [-0.0, 0.33, 24.37], [-1.68, 1.85, 24.53], [-0.01, 0.4, 26.61], [-1.74, 5.52, 26.85], [-1.69, 1.87, 26.76], [-10.07, 3.45, 26.95], [-1.68, 2.05, 28.92], [-3.09, 6.0, 31.14], [-3.39, 3.39, 28.99], [-1.75, 4.9, 29.32], [-6.75, 1.75, 7.31], [-8.42, 6.74, 7.09], [-8.42, 3.19, 7.52], [-6.75, 4.77, 7.53], [-8.43, 3.31, 9.6], [-6.74, 1.27, 9.76], [-6.74, 4.92, 9.72], [-8.43, 6.38, 9.89], [-6.74, 4.93, 12.02], [-8.42, 2.92, 12.18], [-8.42, 6.46, 12.18], [-6.74, 0.91, 12.34], [-8.42, 6.54, 14.46], [-6.74, 4.52, 14.62], [-6.74, 0.99, 14.62], [-8.42, 2.51, 14.78], [-6.74, 1.07, 16.89], [-8.42, 6.13, 17.05], [-8.42, 2.59, 17.05], [-6.74, 4.11, 17.22], [-8.42, 2.67, 19.33], [-6.74, 0.66, 19.49], [-6.74, 4.2, 19.49], [-8.42, 5.72, 19.65], [-6.74, 4.28, 21.77], [-8.42, 2.26, 21.93], [-8.42, 5.8, 21.93], [-6.74, 0.25, 22.09], [-8.42, 5.88, 24.21], [-6.74, 3.87, 24.37], [-6.74, 0.33, 24.37], [-8.42, 1.85, 24.53], [-6.71, 0.39, 26.63], [-8.41, 5.5, 26.89], [-8.43, 1.93, 26.89], [-6.76, 3.48, 26.99], [-8.39, 1.91, 29.15], [-0.25, 0.01, 29.22], [-0.2, 3.51, 29.18], [-8.4, 5.14, 29.36], [-9.63, 3.55, 50.51], [-9.64, 6.91, 50.51], [-8.24, 1.7, 50.21], [-8.52, 5.23, 50.23], [-7.06, 6.67, 50.05], [-7.05, 3.8, 50.05], [-0.69, 7.02, 48.44], [-0.69, 3.45, 48.44], [-5.77, 6.91, 48.49], [-5.77, 3.56, 48.5], [-9.27, 1.69, 48.38], [-1.85, 5.23, 48.33], [-4.74, 5.23, 48.64], [-6.04, 1.69, 49.08], [-9.15, 5.23, 48.35], [-2.13, 1.69, 48.49], [-7.01, 6.82, 46.89], [-4.49, 0.16, 46.93], [-4.49, 3.23, 46.94], [-7.01, 3.64, 46.9], [-3.14, 5.23, 46.62], [-8.38, 1.69, 46.41], [-8.25, 5.23, 46.55], [-3.18, 1.7, 46.7], [-9.53, 3.71, 46.23], [-1.95, 3.2, 46.24], [-1.95, 0.19, 46.24], [-9.52, 6.75, 46.23], [-5.73, 3.46, 44.68], [-5.73, 7.0, 44.68], [-0.68, 3.46, 44.68], [-0.68, 7.0, 44.68], [-4.43, 5.23, 44.68], [-7.04, 1.69, 44.68], [-9.86, 1.69, 44.68], [-1.6, 5.23, 44.68], [-4.07, 1.7, 44.68], [-7.4, 5.22, 44.68], [-1.93, 3.21, 43.07], [-9.54, 3.71, 43.07], [-9.55, 6.75, 43.07], [-1.92, 0.18, 43.07], [-8.26, 1.7, 42.78], [-3.21, 5.23, 42.78], [-3.21, 1.69, 42.78], [-8.26, 5.23, 42.78], [-4.49, 0.17, 42.49], [-6.98, 6.75, 42.49], [-6.98, 3.72, 42.49], [-4.49, 3.21, 42.49], [-0.68, 7.0, 40.88], [-0.68, 3.46, 40.88], [-5.73, 7.0, 40.88], [-5.73, 3.46, 40.88], [-9.48, 1.7, 40.88], [-1.98, 5.23, 40.88], [-4.81, 5.23, 40.88], [-6.66, 1.7, 40.88], [-9.13, 5.24, 40.88], [-2.34, 1.68, 40.88], [-6.98, 6.75, 39.27], [-4.49, 0.18, 39.27], [-4.49, 3.21, 39.27], [-6.98, 3.72, 39.27], [-3.21, 5.23, 38.99], [-8.26, 1.69, 38.98], [-8.26, 5.23, 38.98], [-3.21, 1.7, 38.99], [-9.54, 3.71, 38.7], [-1.93, 3.21, 38.7], [-1.92, 0.18, 38.7], [-9.55, 6.75, 38.7], [-5.67, 3.45, 37.21], [-5.67, 7.02, 37.17], [-0.71, 3.47, 37.12], [-0.7, 6.99, 37.13], [-4.42, 5.23, 37.09], [-6.99, 1.7, 37.15], [-9.89, 1.69, 37.13], [-1.64, 5.23, 37.08], [-4.07, 1.71, 37.01], [-7.32, 5.21, 37.04], [-1.94, 3.19, 35.51], [-9.53, 3.76, 35.57], [-9.51, 6.7, 35.58], [-1.95, 0.21, 35.55], [-8.38, 1.72, 35.44], [-3.14, 5.24, 35.21], [-3.23, 1.7, 35.02], [-8.19, 5.21, 35.19], [-4.48, 0.08, 34.84], [-7.06, 6.91, 34.85], [-7.01, 3.57, 34.73], [-4.44, 3.32, 34.73], [-0.61, 7.03, 33.58], [-0.72, 3.44, 33.45], [-5.82, 7.0, 33.3], [-5.74, 3.5, 33.16], [-9.33, 1.74, 33.52], [-1.96, 5.28, 33.3], [-4.88, 5.29, 32.81], [-5.36, 1.67, 32.49], [-9.1, 5.18, 33.36], [-2.14, 1.62, 33.26], [-7.2, 6.83, 31.81], [-7.12, 3.64, 31.64], [-8.49, 1.74, 31.5], [-8.59, 5.25, 31.41], [-9.92, 3.49, 31.35], [-9.92, 6.95, 31.5]], "relaxed_positions_A": [[-3.38, 1.75, 7.31], [-5.05, 6.74, 7.09], [-5.05, 3.19, 7.52], [-3.38, 4.77, 7.53], [-5.06, 3.31, 9.6], [-3.37, 1.27, 9.76], [-3.37, 4.92, 9.72], [-5.06, 6.38, 9.89], [-3.37, 4.93, 12.02], [-5.05, 2.92, 12.18], [-5.05, 6.46, 12.18], [-3.37, 0.91, 12.34], [-5.05, 6.54, 14.46], [-3.37, 4.52, 14.62], [-3.37, 0.99, 14.62], [-5.05, 2.51, 14.78], [-3.37, 1.07, 16.89], [-5.05, 6.13, 17.05], [-5.05, 2.59, 17.05], [-3.37, 4.11, 17.22], [-5.05, 2.67, 19.33], [-3.37, 0.66, 19.49], [-3.37, 4.2, 19.49], [-5.05, 5.72, 19.65], [-3.37, 4.28, 21.77], [-5.05, 2.26, 21.93], [-5.05, 5.8, 21.93], [-3.37, 0.25, 22.09], [-5.05, 5.88, 24.21], [-3.37, 3.87, 24.37], [-3.37, 0.33, 24.37], [-5.05, 1.85, 24.53], [-3.37, 0.43, 26.53], [-4.98, 5.54, 26.88], [-5.05, 1.84, 26.76], [-3.37, 3.44, 26.93], [-5.09, 2.04, 28.96], [-6.46, 0.0, 29.39], [-6.59, 3.52, 29.1], [-4.95, 4.9, 29.41], [-0.01, 1.75, 7.31], [-1.68, 6.74, 7.09], [-1.68, 3.19, 7.52], [-0.01, 4.77, 7.53], [-1.69, 3.31, 9.6], [-10.11, 1.27, 9.76], [-0.0, 4.92, 9.72], [-1.69, 6.38, 9.89], [0.0, 4.93, 12.02], [-1.68, 2.92, 12.18], [-1.68, 6.46, 12.18], [0.0, 0.91, 12.34], [-1.68, 6.54, 14.46], [0.0, 4.52, 14.62], [0.0, 0.99, 14.62], [-1.68, 2.51, 14.78], [0.0, 1.07, 16.89], [-1.68, 6.13, 17.05], [-1.68, 2.59, 17.05], [0.0, 4.11, 17.22], [-1.68, 2.67, 19.33], [0.0, 0.66, 19.49], [0.0, 4.2, 19.49], [-1.68, 5.72, 19.65], [0.0, 4.28, 21.77], [-1.68, 2.26, 21.93], [-1.68, 5.8, 21.93], [0.0, 0.25, 22.09], [-1.68, 5.88, 24.21], [0.0, 3.87, 24.37], [0.0, 0.33, 24.37], [-1.68, 1.85, 24.53], [0.01, 0.43, 26.64], [-1.75, 5.53, 26.87], [-1.69, 1.87, 26.75], [-10.07, 3.46, 26.97], [-1.66, 2.04, 28.95], [-3.23, 6.06, 30.93], [-3.38, 3.35, 29.0], [-1.74, 4.9, 29.35], [-6.75, 1.75, 7.31], [-8.42, 6.74, 7.09], [-8.42, 3.19, 7.52], [-6.75, 4.77, 7.53], [-8.43, 3.31, 9.6], [-6.74, 1.27, 9.76], [-6.74, 4.92, 9.72], [-8.43, 6.38, 9.89], [-6.74, 4.93, 12.02], [-8.42, 2.92, 12.18], [-8.42, 6.46, 12.18], [-6.74, 0.91, 12.34], [-8.42, 6.54, 14.46], [-6.74, 4.52, 14.62], [-6.74, 0.99, 14.62], [-8.42, 2.51, 14.78], [-6.74, 1.07, 16.89], [-8.42, 6.13, 17.05], [-8.42, 2.59, 17.05], [-6.74, 4.11, 17.22], [-8.42, 2.67, 19.33], [-6.74, 0.66, 19.49], [-6.74, 4.2, 19.49], [-8.42, 5.72, 19.65], [-6.74, 4.28, 21.77], [-8.42, 2.26, 21.93], [-8.42, 5.8, 21.93], [-6.74, 0.25, 22.09], [-8.42, 5.88, 24.21], [-6.74, 3.87, 24.37], [-6.74, 0.33, 24.37], [-8.42, 1.85, 24.53], [-6.72, 0.41, 26.65], [-8.42, 5.5, 26.87], [-8.44, 1.9, 26.82], [-6.74, 3.49, 27.0], [-8.36, 1.96, 29.21], [-0.22, 0.03, 29.24], [-0.18, 3.5, 29.17], [-8.39, 5.16, 29.37], [-9.74, 3.61, 50.58], [-9.74, 6.97, 50.58], [-8.35, 1.75, 50.28], [-8.63, 5.29, 50.3], [-7.16, 6.72, 50.12], [-7.16, 3.85, 50.13], [-0.8, 7.08, 48.51], [-0.8, 3.5, 48.51], [-5.88, 6.97, 48.57], [-5.88, 3.61, 48.57], [-9.38, 1.75, 48.45], [-1.96, 5.29, 48.4], [-4.84, 5.29, 48.71], [-6.15, 1.75, 49.15], [-9.26, 5.29, 48.42], [-2.23, 1.75, 48.56], [-7.11, 6.88, 46.97], [-4.59, 0.22, 47.0], [-4.6, 3.28, 47.01], [-7.11, 3.69, 46.97], [-3.25, 5.29, 46.69], [-8.49, 1.75, 46.48], [-8.36, 5.29, 46.63], [-3.29, 1.75, 46.77], [-9.63, 3.77, 46.31], [-2.05, 3.26, 46.31], [-2.05, 0.24, 46.31], [-9.63, 6.8, 46.31], [-5.84, 3.52, 44.75], [-5.84, 7.06, 44.75], [-0.79, 3.52, 44.75], [-0.79, 7.06, 44.75], [-4.53, 5.29, 44.75], [-7.15, 1.75, 44.75], [-9.97, 1.75, 44.75], [-1.71, 5.29, 44.75], [-4.18, 1.76, 44.75], [-7.5, 5.28, 44.75], [-2.04, 3.27, 43.14], [-9.65, 3.77, 43.14], [-9.65, 6.8, 43.14], [-2.03, 0.24, 43.14], [-8.37, 1.75, 42.85], [-3.31, 5.29, 42.85], [-3.31, 1.75, 42.85], [-8.37, 5.29, 42.85], [-4.59, 0.23, 42.57], [-7.09, 6.81, 42.57], [-7.08, 3.78, 42.57], [-4.6, 3.26, 42.57], [-0.78, 7.06, 40.96], [-0.79, 3.52, 40.95], [-5.84, 7.06, 40.96], [-5.84, 3.52, 40.95], [-9.59, 1.75, 40.96], [-2.09, 5.29, 40.95], [-4.91, 5.29, 40.95], [-6.76, 1.75, 40.96], [-9.23, 5.29, 40.96], [-2.45, 1.74, 40.96], [-7.09, 6.81, 39.34], [-4.59, 0.23, 39.35], [-4.6, 3.26, 39.34], [-7.08, 3.78, 39.34], [-3.31, 5.29, 39.06], [-8.37, 1.75, 39.06], [-8.37, 5.29, 39.06], [-3.31, 1.75, 39.06], [-9.65, 3.77, 38.77], [-2.04, 3.27, 38.77], [-2.03, 0.24, 38.77], [-9.66, 6.8, 38.77], [-5.76, 3.51, 37.15], [-5.77, 7.07, 37.16], [-0.82, 3.53, 37.18], [-0.81, 7.04, 37.18], [-4.49, 5.29, 37.13], [-7.1, 1.76, 37.23], [-10.01, 1.75, 37.21], [-1.73, 5.29, 37.17], [-4.14, 1.76, 37.1], [-7.45, 5.28, 37.12], [-2.04, 3.26, 35.57], [-9.64, 3.82, 35.64], [-9.63, 6.77, 35.63], [-2.05, 0.25, 35.61], [-8.49, 1.78, 35.49], [-3.24, 5.3, 35.16], [-3.28, 1.75, 35.09], [-8.33, 5.27, 35.25], [-4.59, 0.2, 34.91], [-7.12, 6.92, 34.95], [-7.07, 3.68, 34.89], [-4.56, 3.31, 34.84], [-0.67, 7.08, 33.53], [-0.79, 3.49, 33.37], [-5.91, 7.02, 33.37], [-5.84, 3.6, 33.27], [-9.39, 1.8, 33.54], [-2.05, 5.34, 33.28], [-4.86, 5.34, 33.08], [-5.81, 1.74, 32.61], [-9.16, 5.23, 33.41], [-2.27, 1.69, 33.3], [-7.16, 6.76, 31.83], [-7.13, 3.81, 31.75], [-8.34, 1.79, 31.54], [-8.61, 5.28, 31.4], [-9.88, 3.53, 31.37], [-9.86, 7.01, 31.52]], "largest_force_eV_per_A": 0.078}, "notes_on_the_results": {"warnings": ["In the slab of Gd₂Sn₂O₇, the elements' potentials have shifted from the bulk's by amounts that differ by 0.36 eV, and their mean places its edges.", "Gd₂Sn₂O₇'s bare levels, and so the dipole, are those of its partly filled plane, and may be far from a real surface's. So may the line-up, where the crystals hardly bond.", "The joined cell has rearranged, moving an atom of Sr in SrZrN₂ by 2.0 Å and an atom of O in Gd₂Sn₂O₇ by 1.2 Å, and another search could end elsewhere.", "The crystals have begun to react or mix, and the values include that. These atoms have lost at least half of their shortest bonds to their own crystal, and are bonded to the other: 1 Sr of SrZrN₂ (from N to O)."]}, "run_times": ["structure search with the learned potential PET-MAD and D3 (230 atoms): 885 s on 16 vCPUs (AMD EPYC).", "r²SCAN+rVV10 potentials and edges of a bulk crystal in our DFT code (4 atoms): 5 s on 16 vCPUs (AMD EPYC).", "HSE06 band edges of a bulk crystal in our DFT code (4 atoms): 13 s on 16 vCPUs (AMD EPYC).", "r²SCAN+rVV10 potentials and edges of a bulk crystal in our DFT code (22 atoms): 8 s on 16 vCPUs (AMD EPYC).", "HSE06 band edges of a bulk crystal in our DFT code (22 atoms): 67 s on 60 vCPUs (AMD EPYC).", "r²SCAN+rVV10 relaxation of a slab in our DFT code, 4 runs (110 to 230 atoms): 538 to 10,353 s each on 16 vCPUs (AMD EPYC, Intel Xeon).", "r²SCAN+rVV10 single point of a slab in our DFT code, 2 runs (110 to 230 atoms): 296 to 3,590 s each on 16 vCPUs (Intel Xeon).", "r²SCAN+rVV10 relaxation of a slab in our DFT code (120 atoms): 165 s on 16 vCPUs (Intel Xeon).", "r²SCAN+rVV10 single point of a slab in our DFT code (120 atoms): 130 s on 16 vCPUs (Intel Xeon)."]}